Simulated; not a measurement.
{"formula": "Fr2AgInF6", "space_group": "Fm-3m", "property": "elastic stiffness", "method": {"name": "r²SCAN, from the stresses under strains of about 1% with the atoms relaxed, at 0 K", "program": "dft", "known_error": "In our tests of r²SCAN on semiconductors and insulators without moments, the bulk modulus was typically 6% from the measured one (167 crystals), and the shear modulus 4%, mostly too high (57)."}, "notes": ["The constants are the independent ones, in Voigt's notation.", "The first three moduli are a polycrystal's, as Hill's means of Reuss's and Voigt's bounds, and they give the sound speeds and the Debye temperature. The hydrostatic bulk modulus is a single crystal's, in the limit of zero pressure. The minimum conductivity is Cahill's estimate of what vibrations alone would carry in the same solid fully disordered, at high temperature, and isn't the crystal's.", "An elastically stable crystal can still have unstable vibrations.", "The values leave out spin–orbit coupling.", "The remaining notes are on the crystal's structure and ground state.", "Nearly all the compounds of Fr from which the hull is built are copies of like elements' compounds, so a missing competing phase is likelier than usual.", "r²SCAN puts Cu's and Ag's filled d levels too high, so such a compound's gap is typically 1 to 2 eV too narrow, and can close."], "structure": {"cell": {"a": 9.139}, "sites": [["Fr", "8c", 0.25, 0.25, 0.25], ["Ag", "4a", 0, 0, 0], ["In", "4b", 0.5, 0.5, 0.5], ["F", "24e", 0.2711, 0, 0]], "relaxed_in": "r²SCAN", "starting_structure": "a guess, made by putting other elements into another crystal's structure, with its cell estimated from like compounds, by learned potentials and a fit to DFT's volumes"}, "values": {"bulk_modulus_GPa": 47.1, "shear_modulus_GPa": 13.8, "young_modulus_GPa": 37.6, "poisson_ratio": 0.37, "elastically_stable": true, "elastic_constants_GPa": {"C11": 62.7, "C12": 39.2, "C44": 15.3}, "density_g_per_cm3": 6.81, "hydrostatic_bulk_modulus_GPa": 47.1, "bulk_modulus_bounds_GPa": [47.1, 47.1], "shear_modulus_bounds_GPa": [13.7, 13.9], "universal_anisotropy_index": 0.08, "bulk_over_shear_modulus": 3.42, "young_moduli_along_x_y_z_GPa": [32.5, 32.5, 32.5], "linear_compressibilities_along_x_y_z_per_TPa": [7.09, 7.09, 7.09], "longitudinal_sound_speed_km_per_s": 3.1, "transverse_sound_speed_km_per_s": 1.42, "mean_sound_speed_km_per_s": 1.6, "debye_temperature_K": 179, "minimum_lattice_thermal_conductivity_W_per_m_K": 0.46}, "ground_state": {"method": "r²SCAN", "program": "dft", "energy_above_hull_meV_per_atom": 0, "magnetic_order": "none"}, "run_times": {"this_property": ["r²SCAN relaxation in a fixed cell for the elastic constants (10 atoms, 5×5×5 k-mesh, 5 steps): 21 s on 16 vCPUs (Intel Xeon).", "r²SCAN relaxation in a fixed cell for the elastic constants, 2 runs (10 atoms, 5×5×5 k-mesh): 14 s (1 step) and 83 s (5 steps) on 4 vCPUs (Intel Xeon).", "Together these used 12 vCPU-minutes."]}}